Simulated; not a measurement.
{"formula": "LaIrF7", "space_group": "P2_1/c", "property": "effective masses", "method": {"name": "r²SCAN without spin–orbit coupling or phonons, as the bare bands' conductivity masses, averaged over each edge's carriers at 300 K", "program": "The DFT code and BoltzTraP2 26.3.1"}, "notes": ["A carrier's mass is the harmonic mean over directions.", "The distance to the next band is the least at one k-point, among the states within 0.1 eV of the edge.", "Spin–orbit coupling on its heavy atoms can change the masses markedly.", "The moments are held in their order, which a real crystal may have lost at 300 K. Another order, even of nearly the same energy, can halve or double a heavy mass.", "Values are capped at 50 mₑ. A heavier mass is only rough, and the interpolation's noise can make it far too light.", "Coordinates of k are in the reciprocal axes of the conventional cell.", "The remaining notes are on the crystal's structure and ground state.", "With spin–orbit coupling a gap in r²SCAN is usually too narrow, so it needn't be nearer the real one than the gap without.", "The magnetic orders were compared without spin–orbit coupling, which is strong on Ir, and can change which is lowest.", "r²SCAN can choose the wrong magnetic order, or give one to a crystal that really has none."], "caution": "Some of these results are doubtful; see the notes after them.", "values": {"electron_mass_mₑ": "over 50", "electron_masses_by_direction_mₑ": {"at 18° from the normal to the ab plane": "over 50", "along b": "over 50", "at 18° from a": "over 50"}, "electron_density_of_states_mass_mₑ": 36, "effective_density_of_conduction_states_at_300_K_per_cm3": 5.5e+21, "conduction_bottom_at": "zone-boundary point k = (0, 0, 0.5)", "distance_to_the_next_conduction_band_of_its_spin_eV": 0.0, "hole_mass_mₑ": 24, "hole_masses_by_direction_mₑ": {"along b": 9.8, "at 13° from the normal to the ab plane": 49, "at 13° from a": "over 50"}, "hole_density_of_states_mass_mₑ": 18, "effective_density_of_valence_states_at_300_K_per_cm3": 1.9e+21, "valence_top_at": "zone-boundary point k = (0.5, 0.5, 0)", "distance_to_the_next_valence_band_of_its_spin_eV": 0.0}, "structure": {"cell": {"a": 9.299, "b": 5.6, "c": 12.555, "beta": 118.55}, "sites": [["La", "4e", 0.1906, 0.2463, 0.2663], ["Ir", "4e", 0.2725, 0.7454, 0.0429], ["F", "4e", 0.0379, 0.7424, 0.9513], ["F", "4e", 0.0395, 0.6046, 0.7323], ["F", "4e", 0.2575, 0.5566, 0.1699], ["F", "4e", 0.2683, 0.0301, 0.1267], ["F", "4e", 0.2901, 0.5617, 0.4178], ["F", "4e", 0.2814, 0.0433, 0.4625], ["F", "4e", 0.4927, 0.2342, 0.3639]], "relaxed_in": "r²SCAN", "starting_structure": "a guess, made by putting other elements into another crystal's structure, and relaxing or resizing it with learned potentials"}, "ground_state": {"method": "r²SCAN", "program": "dft", "energy_above_hull_meV_per_atom": 0, "magnetic_order": "antiferromagnetic", "kind_of_order_is_decided_in_this_method": false}, "notes_on_the_results": {"notes": ["The conduction band comes within 0.02 eV of its bottom at the zone-boundary point k = (0.5, 0.5, 0) too.", "Electrons, whose edge lies at the zone-boundary point k = (0, 0, 0.5): 750 mₑ at 18° from the normal to the ab plane, 1900 along b and 12000 at 18° from a, with a harmonic mean of 1500. Their band comes within 0.02 eV of that edge at the zone-boundary point k = (0.5, 0.5, 0), where the gap counts as direct. Their density-of-states mass, with all bands and valleys, is 36.3 mₑ. At the edge's own wavevector, the next band of its spin lies 0.01 eV higher. Among the states within 0.1 eV of the edge, that vertical distance falls to zero.", "Holes, whose edge lies at the zone-boundary point k = (0.5, 0.5, 0): 9.82 mₑ along b, 48.7 at 13° from the normal to the ab plane and 220 at 13° from a, with a harmonic mean of 23.6. Their density-of-states mass, with all bands and valleys, is 17.8 mₑ. Two bands of one spin meet at the edge, to within 5 meV.", "The gap of these bands, 0.62 eV, is well under HSE06's, 2.24, so their edges may be other states than the real ones, or have other shapes.", "The remaining notes are on the crystal's structure and ground state.", "The magnetic order is undecided, since the lowest states are too close to rank with confidence.", "The gap depends on the order: in r²SCAN and on the same k-points, another state, with a net moment of 0.5 μB per formula unit, has a gap that is 0.11 eV narrower.", "The ground state's band edges weren't searched for again with spin–orbit coupling, so its gap with that may be too wide.", "Without a U, the gap in r²SCAN of a compound with moments on an open d shell can be several times too narrow."], "on_the_method": {"known_error": "We have no test on magnets or on bands as narrow as its electrons' and holes', whose masses depend strongly on the functional, and whose real carriers often hop as small polarons."}}, "run_times": {"this_property": ["r²SCAN single point with band energies, 4 runs (36 atoms, 72 k-points, spin-polarised): from 87 s (bands at 33 k-points) to 6.2 min (bands at 320 k-points) on 16 vCPUs (AMD EPYC), summing to 16 min.", "BoltzTraP2, band interpolation and Boltzmann transport (36 atoms, 20 bands, 107 irreducible k-points): 5 s on 4 vCPUs (Intel Xeon).", "Together these used 4.3 vCPU-hours."]}}